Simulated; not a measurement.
{"formula": "V2S9", "space_group": "C2/c", "property": "a calculation that gave no result", "of": {"calculation": "a fit to the energies of spin orders", "settings": {"transition": "Néel"}}, "method": {"name": "a fit to the energies of spin orders, for the crystal as relaxed in r²SCAN+rVV10", "program": "The DFT code for the ground state"}, "notes": ["The remaining notes are on the crystal's structure and ground state.", "Without a U, the gap in r²SCAN+rVV10 of a compound with moments on an open d shell can be several times too narrow.", "r²SCAN+rVV10 can choose the wrong magnetic order, or give one to a crystal that really has none."], "structure": {"cell": {"a": 10.148, "b": 11.875, "c": 7.715, "beta": 95.23}, "sites": [["V", "8f", 0.1279, 0.2324, 0.4107], ["S", "4e", 0, 0.0883, 0.25], ["S", "8f", 0.0594, 0.1539, 0.974], ["S", "8f", 0.1014, 0.3028, 0.1028], ["S", "8f", 0.1673, 0.3454, 0.6668], ["S", "8f", 0.2358, 0.411, 0.451]], "relaxed_in": "r²SCAN+rVV10", "starting_structure": "a guess, made by putting other elements into another crystal's structure, and relaxing or resizing it with learned potentials"}, "ground_state": {"method": "r²SCAN+rVV10", "program": "dft", "energy_above_hull_meV_per_atom": 26, "magnetic_order": "antiferromagnetic"}, "notes_on_the_results": {"notes": ["The calculation in r²SCAN+rVV10 gave no ordering temperature. The couplings were to be fitted to the energies of collinear orders. 13 runs were made, in cells of up to 44 atoms, of which 7 are left out, for moments that changed their sizes or directions. The k-meshes have 12 to 24 points. That leaves too few to fix the couplings, so there are no values. Spins that turn over or change size with their order don't follow a Heisenberg model."]}, "run_times": {"this_calculation": ["r²SCAN+rVV10 single point, 20 runs (spin-polarised): from 21 s (22 atoms, 24 k-points) to 86 s (44 atoms, 12 k-points) on 16 vCPUs, summing to 16 min."]}}